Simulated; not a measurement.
{"material": "amorphous Si₈₀La₈Mg₆Ti₆ oxide", "family": "silicate, aluminate and oxynitride glasses", "design": {"Al": 0, "Mg": 6, "Sr": 0, "La": 8, "Y": 0, "Sc": 0, "Ta": 0, "Ti": 6, "nitrogen": 0}, "nominal_atomic_percent": {"Si": 27.59, "La": 2.76, "Mg": 2.07, "Ti": 2.07, "O": 65.52}, "method": "One small cell of this glass, which a learned potential quenched from the melt. r²SCAN in the DFT code relaxed the atoms without spin, in a cell whose volume the potential had set, and HSE06 was run on the result. A gap lies between a cell's highest filled and lowest empty levels at Γ, so tail and defect states count. The formation energy is from the elements' crystals and O₂ and N₂ molecules, with no correction. The quench is many orders of magnitude faster than any real melt's, and the glass has no hydrogen or pores, so a deposited film may be denser or lighter. This composition may crystallise or unmix when it is really melted.", "check_against_measurements": "None of these values has been checked against measurements.", "atoms_in_the_cell": {"La": 2, "Mg": 1, "O": 52, "Si": 22, "Ti": 2}, "shows_crystalline_order": false, "formation_energy_ev_per_atom": -2.973, "r2scan_gap_ev": 3.989, "hse06_gap_ev": 5.319, "relaxation": {"converged": true, "steps": 12, "energy_change_ev": -0.155, "largest_force_left_ev_per_angstrom": 0.042}, "structure_from_the_learned_potential": {"cubic_cell_side_angstrom": 10.627, "positions_angstrom": {"La": [[6.692, 3.679, 5.229], [10.328, 2.368, 1.811]], "Mg": [[3.025, 1.913, 5.71]], "O": [[2.825, 5.809, 10.598], [6.252, 8.875, 4.871], [6.478, 0.147, 2.988], [7.374, 8.335, 2.542], [4.071, 7.728, 1.103], [6.076, 4.936, 6.979], [6.565, 3.55, 2.909], [8.617, 9.817, 4.268], [2.335, 1.245, 9.708], [4.877, 5.165, 1.456], [6.424, 1.493, 0.68], [2.274, 9.514, 0.22], [7.487, 5.789, 1.451], [7.367, 1.507, 6.695], [3.076, 3.643, 3.626], [4.91, 1.955, 6.231], [5.825, 1.482, 8.746], [2.758, 6.058, 2.636], [0.0, 5.999, 6.335], [4.373, 7.783, 6.375], [9.558, 3.906, 0.42], [0.22, 0.669, 0.505], [8.86, 10.565, 8.194], [1.835, 7.652, 6.901], [10.432, 9.954, 6.205], [6.398, 6.041, 3.539], [3.326, 5.812, 7.928], [2.965, 5.771, 5.279], [3.016, 9.456, 2.761], [8.128, 5.649, 5.81], [2.792, 0.139, 5.091], [9.114, 6.57, 3.496], [0.751, 4.989, 3.858], [4.749, 10.208, 0.979], [1.911, 1.27, 2.916], [4.431, 1.753, 2.424], [8.195, 5.605, 8.514], [0.753, 10.082, 8.753], [9.929, 1.97, 6.89], [9.979, 8.073, 7.902], [9.384, 3.597, 4.865], [6.638, 3.791, 10.165], [10.106, 1.275, 4.365], [5.682, 10.042, 7.105], [2.103, 3.796, 9.216], [1.356, 2.846, 5.599], [0.647, 9.714, 3.741], [8.53, 2.545, 8.905], [6.838, 7.579, 7.176], [4.313, 2.84, 10.318], [2.234, 2.977, 1.152], [0.877, 6.117, 8.842]], "Si": [[2.309, 5.412, 9.138], [2.145, 10.408, 3.709], [0.476, 6.969, 7.515], [5.545, 0.732, 1.793], [6.261, 4.958, 2.232], [3.162, 6.746, 6.585], [10.456, 2.484, 5.47], [8.665, 1.484, 7.729], [7.151, 9.47, 3.688], [10.088, 10.278, 4.681], [7.698, 6.772, 2.772], [2.737, 2.706, 10.198], [7.29, 5.988, 7.19], [3.636, 6.196, 1.297], [2.994, 2.44, 2.531], [5.828, 1.034, 7.19], [5.835, 2.402, 10.083], [3.5, 9.218, 1.245], [1.327, 0.032, 10.15], [10.173, 9.676, 7.781], [5.788, 8.565, 6.399], [2.348, 5.14, 3.908]], "Ti": [[9.797, 5.47, 4.837], [8.359, 4.186, 9.735]]}}, "structure_relaxed_by_dft": {"cubic_cell_side_angstrom": 10.627, "positions_angstrom": {"La": [[6.633, 3.696, 5.233], [10.249, 2.282, 1.726]], "Mg": [[2.931, 1.723, 5.927]], "O": [[2.849, 5.789, 10.599], [6.257, 8.897, 4.929], [6.39, 0.11, 3.0], [7.287, 8.299, 2.569], [4.071, 7.755, 1.064], [6.035, 4.956, 6.987], [6.577, 3.514, 2.864], [8.578, 9.85, 4.2], [2.423, 1.26, 9.685], [4.91, 5.204, 1.454], [6.412, 1.495, 0.742], [2.252, 9.511, 0.142], [7.53, 5.792, 1.499], [7.334, 1.508, 6.719], [3.066, 3.687, 3.582], [4.82, 1.871, 6.358], [5.876, 1.467, 8.811], [2.787, 6.115, 2.639], [10.594, 5.995, 6.39], [4.411, 7.778, 6.424], [9.554, 3.905, 0.425], [0.225, 0.671, 0.374], [8.912, 10.592, 8.192], [1.865, 7.616, 6.869], [10.395, 9.967, 6.142], [6.416, 5.964, 3.59], [3.344, 5.794, 7.927], [3.067, 5.772, 5.268], [2.964, 9.478, 2.707], [8.123, 5.56, 5.836], [2.706, 0.058, 5.084], [9.096, 6.622, 3.578], [0.795, 5.11, 3.932], [4.688, 10.251, 0.941], [1.863, 1.297, 2.921], [4.385, 1.744, 2.452], [8.201, 5.576, 8.51], [0.847, 10.181, 8.615], [9.894, 2.009, 6.845], [10.062, 8.122, 7.922], [9.439, 3.622, 4.798], [6.679, 3.788, 10.218], [10.077, 1.294, 4.329], [5.707, 10.011, 7.199], [2.122, 3.79, 9.191], [1.373, 2.771, 5.587], [0.585, 9.733, 3.656], [8.544, 2.55, 8.904], [6.895, 7.56, 7.169], [4.346, 2.875, 10.344], [2.23, 2.969, 1.136], [0.907, 6.126, 8.848]], "Si": [[2.33, 5.407, 9.132], [2.081, 10.412, 3.678], [0.511, 6.982, 7.524], [5.483, 0.726, 1.81], [6.295, 4.941, 2.233], [3.21, 6.73, 6.589], [10.465, 2.494, 5.421], [8.66, 1.498, 7.712], [7.103, 9.451, 3.688], [10.051, 10.303, 4.615], [7.685, 6.756, 2.836], [2.773, 2.73, 10.206], [7.286, 5.955, 7.197], [3.66, 6.215, 1.291], [2.954, 2.453, 2.54], [5.825, 1.006, 7.257], [5.866, 2.401, 10.127], [3.456, 9.234, 1.194], [1.376, 0.063, 10.058], [10.208, 9.717, 7.731], [5.823, 8.555, 6.456], [2.389, 5.185, 3.905]], "Ti": [[9.809, 5.485, 4.862], [8.375, 4.178, 9.725]]}}, "run_times": ["a learned potential's quench at 7 K/ps in LAMMPS, 4 melts to a run, 4 runs (400 to 401 atoms): 3,210 to 4,188 s each on 4 vCPUs (AMD EPYC).", "a learned potential's quench of 6 small cells in LAMMPS (81 atoms): 187 s on 4 vCPUs (AMD EPYC).", "r²SCAN relaxation, 6 runs (78 to 81 atoms): 29 to 46 s each on 16 vCPUs (AMD EPYC).", "r²SCAN single point, 6 runs (78 to 81 atoms): 6 to 12 s each on 16 vCPUs (AMD EPYC, Intel Xeon).", "HSE06 single point, 6 runs (78 to 81 atoms): 11 to 19 s each on 16 vCPUs (AMD EPYC)."]}